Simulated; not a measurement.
{"material": "P-3m1 Hf₂N₂S(0001) on P6₃/mmc MoTe₂(0001)", "family": "junctions of semiconductors and insulators", "design": {"substrate": "MoTe2", "film": "Hf2N2S", "fit": 1}, "method": "One abrupt interface between two stoichiometric slabs in vacuum, at 0 K, with the film strained to the substrate. Indices are on the axes of each space group's standard setting. Each crystal was relaxed beforehand in r²SCAN+rVV10 in VASP. The learned potential PET-MAD ranked its faces and endings, and with D3 chose the arrangement, and but for magnetic metals and some other magnets set the film's thinning and inner displacements and each slab's far face, which DFT holds as they are. r²SCAN+rVV10 in our DFT code (PAW, 480 eV, dipole correction) relaxed up to 6 Å on each side of the interface, and the same atoms of each slab alone, for up to three pairs of endings. The values are those of the pair with the highest work of separation less the cost of its two cuts, which is the potential's less what the bare slabs gain in DFT. Band edges are those of the unstrained bulk crystals in HSE06, plus any spin–orbit shift from r²SCAN in VASP, lined up by the atoms' potentials in each slab's middle, and followed to the interface along any field there.", "check_against_measurements": {"summary": "The valence offsets were compared with published measurements on 103 pairs, whatever face was measured, and the conduction offsets on 40, many of them derived from measured gaps. They were 0.91 and 0.93 eV off (root mean square). Half of the valence offsets were within 0.38 eV, but 19 missed by over 1 eV, and the worst by 3.9 eV. Sorted afterwards, those with a face that is said to be made neutral by a partly filled plane, or with a warning of a field, did no better than predicting no change, and those with a gap of over 6 eV were about 1.2 eV off. The work and the dipole are unchecked. About a fifth of the library was added after this comparison: most of its magnets, ordered alloys and semimetals, every crystal of over 24 atoms, and those with Pr, Nd or a noble gas.", "properties": {"valence offset": {"bar": "missed, with a mean error in a change of 0.92 eV, against a bar of 0.35 and 1.76 for predicting no change", "least_change_taken_as_resolved": "0.95 eV"}, "conduction offset": {"bar": "missed, with a mean error in a change of 0.70 eV, against a bar of 0.35 and 1.42 for predicting no change", "least_change_taken_as_resolved": "0.95 eV"}}}, "warnings": ["Nothing tests how far the two crystals would react in time, or whether this interface could be grown. Other faces, endings or oxygen contents can give very different values."], "substrate": {"formula": "MoTe2", "space_group": "P6_3/mmc", "lattice_lengths_A": [3.546, 3.546, 14.239], "face": "(0001)", "cells_in_the_ending": 1, "outer_planes_before_relaxing": "Te, Mo at 1.8 Å", "on_the_relaxed_bare_face": "each element's outermost atom lies at a depth of 0.0 Å for Te and 1.8 Å for Mo", "hse06_gap_eV": 1.21, "r2scan_rvv10_gap_without_spin_orbit_coupling_eV": 0.9, "spin_orbit_coupling_included": true, "bare_ionisation_energy_eV": 5.14, "bare_electron_affinity_eV": 3.93}, "film": {"formula": "Hf2N2S", "space_group": "P-3m1", "lattice_lengths_A": [3.571, 3.571, 6.394], "face": "(0001)", "cells_in_the_ending": 1, "outer_planes_before_relaxing": "N, Hf at 0.4 Å, S at 2.3 Å", "on_the_relaxed_bare_face": "each element's outermost atom lies at a depth of 0.0 Å for N, 0.5 Å for Hf and 2.4 Å for S", "note": "The lattice lengths are the unstrained crystal's, and the bare levels the strained film's.", "hse06_gap_eV": 1.75, "r2scan_rvv10_gap_without_spin_orbit_coupling_eV": 1.18, "spin_orbit_coupling_included": true, "bare_ionisation_energy_eV": 6.06, "bare_electron_affinity_eV": 4.31}, "fit": "1 cell of Hf₂N₂S(0001) on 1 of MoTe₂(0001), with [1-210] along [11-20], in 10.9 Å² and 32 atoms; the film is strained by −0.7% and −0.7% in the plane and +0.6% along its normal", "values": {"valence_offset_eV": -0.08, "conduction_offset_eV": 0.46, "work_of_separation_J_per_m2": 0.57, "shortest_distance_across_A": 3.24, "interface_dipole_eV": 0.84, "alignment": "between types I and II, as the two valence edges are nearly level"}, "standard_errors": {}, "definitions": {"valence_offset_eV": "The film's valence edge less the substrate's.", "conduction_offset_eV": "The film's conduction edge less the substrate's.", "work_of_separation_J_per_m2": "The energy to part the interface into two relaxed slabs, with the film still strained.", "shortest_distance_across_A": "The shortest distance between an atom of the substrate and one of the film.", "interface_dipole_eV": "How far joining raises the film's levels against the substrate's, from where a common vacuum level puts them."}, "search": ["the learned potential PET-MAD, with D3's dispersion, relaxed 32 placings, and has a work of separation of 0.65 J/m² for this one", "MoTe₂ ends, before relaxing and in one cell of its face, in Te, Mo at 1.8 Å", "Hf₂N₂S ends, before relaxing and in one cell of its face, in N, Hf at 0.4 Å, S at 2.3 Å"], "other_endings": [], "bonding": "shortest distance across 3.24 Å (Hf–Te, the film's atom first); contacts within 1.17 times their covalent radii and 0.7 Å of both atoms' shortest: Hf–Te 9.2 per nm² at 3.24 Å", "structure": {"cell_A": [[3.546, 0.0, 0.0], [-1.773, 3.071, 0.0], [0.0, 0.0, 64.8]], "symbols": "Te Mo Te Te Mo Te Te Mo Te Te Mo Te N Hf S Hf N N Hf S Hf N N Hf S Hf N N Hf S Hf N", "substrate_atoms": 12, "positions_from_the_learned_potential_A": [[1.77, 1.02, 6.56], [-0.01, 2.05, 8.35], [1.77, 1.02, 10.14], [0.0, 2.05, 13.62], [1.77, 1.02, 15.41], [0.0, 2.05, 17.21], [1.77, 1.02, 20.74], [0.0, 2.05, 22.53], [1.77, 1.02, 24.33], [0.02, 2.05, 27.82], [1.79, 1.03, 29.62], [0.02, 2.05, 31.39], [0.01, 2.04, 58.24], [-1.77, 3.07, 57.7], [1.78, 1.02, 55.8], [0.01, 2.04, 53.91], [-1.76, 3.07, 53.45], [0.01, 2.04, 51.73], [-1.76, 3.07, 51.27], [1.78, 1.02, 49.37], [0.01, 2.04, 47.47], [-1.76, 3.07, 47.02], [0.01, 2.04, 45.3], [-1.76, 3.07, 44.84], [1.78, 1.02, 42.94], [0.01, 2.04, 41.04], [-1.76, 3.07, 40.59], [0.01, 2.04, 38.87], [-1.76, 3.07, 38.42], [1.78, 1.02, 36.52], [0.01, 2.05, 34.65], [-1.76, 3.07, 34.12]], "relaxed_positions_A": [[1.77, 1.02, 6.56], [-0.01, 2.05, 8.35], [1.77, 1.02, 10.14], [0.0, 2.05, 13.62], [1.77, 1.02, 15.41], [0.0, 2.05, 17.21], [1.77, 1.02, 20.74], [0.0, 2.05, 22.53], [1.77, 1.02, 24.33], [0.01, 2.04, 27.82], [1.79, 1.02, 29.62], [0.01, 2.04, 31.4], [0.01, 2.05, 58.27], [-1.76, 3.07, 57.72], [1.78, 1.03, 55.83], [0.01, 2.04, 53.93], [-1.76, 3.07, 53.47], [0.01, 2.04, 51.75], [-1.76, 3.07, 51.3], [1.78, 1.02, 49.4], [0.01, 2.04, 47.5], [-1.76, 3.07, 47.04], [0.01, 2.04, 45.32], [-1.76, 3.07, 44.87], [1.78, 1.02, 42.97], [0.01, 2.04, 41.07], [-1.76, 3.07, 40.61], [0.01, 2.04, 38.89], [-1.76, 3.07, 38.44], [1.78, 1.02, 36.53], [0.01, 2.04, 34.64], [-1.76, 3.07, 34.13]], "largest_force_eV_per_A": 0.045}, "run_times": ["structure search with the learned potential PET-MAD and D3 (32 atoms): 68 s on 16 vCPUs (AMD EPYC).", "r²SCAN+rVV10 potentials and edges of a bulk crystal in our DFT code, 2 runs (5 to 6 atoms): 4 to 5 s each on 16 vCPUs (AMD EPYC).", "HSE06 band edges of a bulk crystal in our DFT code, 2 runs (5 to 6 atoms): 7 to 31 s each on 16 vCPUs (AMD EPYC, Intel Xeon).", "r²SCAN+rVV10 relaxation of a slab in our DFT code, 3 runs (12 to 32 atoms): 11 to 105 s each on 16 vCPUs (AMD EPYC).", "r²SCAN+rVV10 single point of a slab in our DFT code, 3 runs (12 to 32 atoms): 12 to 61 s each on 16 vCPUs (AMD EPYC)."]}